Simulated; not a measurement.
{"series": "Adsorption of CO on H-ended (100) faces", "what_changes": "the semiconductor", "about": "These values are gathered from the members' own records, and the series may have further members that aren't given here. A pair of members is compared in the methods that have both. The methods disagree on it if two put it in opposite orders, each by more than any stated margin, and it's otherwise too close to tell if one is within that margin. Signs are counted likewise. A percentage is null where the mean size is within the margin. Agreement between methods doesn't show that they're right.", "quantities": [{"quantity": "adsorption energy, in eV", "methods_and_checks": ["Plane-wave PAW DFT, with one adsorbate in a periodic slab's cell. A learned potential proposed the poses, r²SCAN+rVV10 relaxed the best, and the other functionals took its lowest structure, which they relaxed again on metals and left as it was elsewhere, so another form may be lower in them. Each value is for the lowest structure found in which the adsorbate stays whole, counted from the clean slab and the free adsorbate, and is negative for binding. A member that reacted in every start, or in effect in its lowest structure, is missing. Reactions weren't searched for and no barrier was calculated, so a member with no remark on a lower product may be only metastable too. Members can also differ in their cell, as each one's coverage shows, and unlike surfaces in their slab's thickness and in how fully they're ended."], "members": [{"member": "diamond(100)-(2×1), with one H on each dimer atom", "note": "1.0 per nm²; no bond to the surface; its class is unchecked against measurements", "r²SCAN+rVV10": -0.11, "rev-vdW-DF2": -0.1, "RPBE-D3": -0.12, "HSE06-D3": -0.12, "ωB97M-V": -0.12}, {"member": "Si(100)-(2×1), with one H on each dimer atom", "note": "0.8 per nm²; no bond to the surface; the search also met a lower product of a reaction, at -0.31 eV in r²SCAN+rVV10; its class is unchecked against measurements", "r²SCAN+rVV10": -0.15, "rev-vdW-DF2": -0.14, "RPBE-D3": -0.12, "HSE06-D3": -0.2, "ωB97M-V": -0.19}, {"member": "Si₀.₅Ge₀.₅(100)-(2×1), with one H on each dimer atom", "note": "0.8 per nm²; no bond to the surface; the search also met a lower product of a reaction, at -0.23 eV in r²SCAN+rVV10; its class is unchecked against measurements", "r²SCAN+rVV10": -0.16, "rev-vdW-DF2": -0.14, "RPBE-D3": -0.14, "HSE06-D3": -0.21, "ωB97M-V": -0.19}, {"member": "Ge(100)-(2×1), with one H on each dimer atom", "note": "0.8 per nm²; no bond to the surface; its class is unchecked against measurements", "r²SCAN+rVV10": -0.17, "rev-vdW-DF2": -0.14, "RPBE-D3": -0.14, "HSE06-D3": -0.21, "ωB97M-V": -0.2}, {"member": "GaAs(100)-(2×2), ending in As dimers with one H each", "note": "0.8 per nm²; no bond to the surface; its class is unchecked against measurements", "r²SCAN+rVV10": -0.19, "rev-vdW-DF2": -0.17, "RPBE-D3": -0.2, "HSE06-D3": -0.25, "ωB97M-V": -0.21}, {"member": "InP(100)-(2×2), ending in P dimers with one H each", "note": "0.7 per nm²; C bonded to the surface's P at 1.66 Å, with 1 P–P bond of the slab opened; the search also met a lower product of a reaction, at -0.39 eV in r²SCAN+rVV10; its class is unchecked against measurements", "r²SCAN+rVV10": -0.24, "rev-vdW-DF2": -0.24, "RPBE-D3": -0.15, "HSE06-D3": -0.07, "ωB97M-V": 0.16}], "agreement": {"margin": 0.05, "all methods": {"on_each_member's_sign": {"agree": 5, "disagree": 1}, "on_each_pair's_order": {"agree": 1, "disagree": 5, "too_close_to_tell": 9}}, "rev-vdW-DF2 against r²SCAN+rVV10": {"on_each_member's_sign": {"agree": 6, "disagree": 0}, "on_each_pair's_order": {"agree": 5, "disagree": 0, "too_close_to_tell": 10}, "mean_difference": 0.015, "mean_absolute_difference_as_percent_of_the_mean_size": 8.8, "mean_absolute_difference_in_changes_between_members_as_percent_of_their_mean_size": 24.4}, "RPBE-D3 against r²SCAN+rVV10": {"on_each_member's_sign": {"agree": 6, "disagree": 0}, "on_each_pair's_order": {"agree": 1, "disagree": 0, "too_close_to_tell": 14}, "mean_difference": 0.025, "mean_absolute_difference_as_percent_of_the_mean_size": 18.6, "mean_absolute_difference_in_changes_between_members_as_percent_of_their_mean_size": 80.8}, "HSE06-D3 against r²SCAN+rVV10": {"on_each_member's_sign": {"agree": 6, "disagree": 0}, "on_each_pair's_order": {"agree": 2, "disagree": 3, "too_close_to_tell": 10}, "mean_difference": -0.00667, "mean_absolute_difference_as_percent_of_the_mean_size": 37.3, "mean_absolute_difference_in_changes_between_members_as_percent_of_their_mean_size": 164.1}, "ωB97M-V against r²SCAN+rVV10": {"on_each_member's_sign": {"agree": 5, "disagree": 1}, "on_each_pair's_order": {"agree": 2, "disagree": 4, "too_close_to_tell": 9}, "mean_difference": 0.045, "mean_absolute_difference_as_percent_of_the_mean_size": 52.0, "mean_absolute_difference_in_changes_between_members_as_percent_of_their_mean_size": 291.0}}}]}